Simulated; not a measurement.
{"material": "amorphous Al₄₉Si₄₁Sc₁₀ oxide", "family": "silicate, aluminate and oxynitride glasses", "design": {"Al": 49, "Mg": 0, "Sr": 0, "La": 0, "Y": 0, "Sc": 10, "Ta": 0, "Ti": 0, "nitrogen": 0}, "nominal_atomic_percent": {"Al": 18.11, "Si": 15.16, "Sc": 3.7, "O": 63.03}, "method": "One small cell of this glass, which a learned potential quenched from the melt. r²SCAN in the DFT code relaxed the atoms without spin, in a cell whose volume the potential had set, and HSE06 was run on the result. A gap lies between a cell's highest filled and lowest empty levels at Γ, so tail and defect states count. The formation energy is from the elements' crystals and O₂ and N₂ molecules, with no correction. The quench is many orders of magnitude faster than any real melt's, and the glass has no hydrogen or pores, so a deposited film may be denser or lighter. This composition may crystallise or unmix when it is really melted.", "check_against_measurements": "None of these values has been checked against measurements.", "atoms_in_the_cell": {"Al": 15, "O": 53, "Sc": 3, "Si": 13}, "shows_crystalline_order": false, "formation_energy_ev_per_atom": -3.065, "r2scan_gap_ev": 4.701, "hse06_gap_ev": 6.044, "relaxation": {"converged": true, "steps": 7, "energy_change_ev": -0.088, "largest_force_left_ev_per_angstrom": 0.042}, "structure_from_the_learned_potential": {"cubic_cell_side_angstrom": 10.31, "positions_angstrom": {"Al": [[0.352, 7.95, 3.428], [1.601, 6.377, 0.864], [3.284, 7.551, 3.188], [3.329, 4.821, 4.553], [9.653, 2.308, 6.544], [4.048, 6.531, 6.325], [1.118, 3.584, 5.124], [3.126, 3.729, 7.604], [0.183, 3.515, 9.743], [8.439, 6.498, 4.138], [2.604, 2.526, 2.793], [2.711, 2.45, 10.041], [9.465, 5.459, 1.376], [3.956, 9.107, 7.016], [8.647, 3.518, 3.979]], "O": [[0.126, 6.853, 4.822], [2.385, 4.346, 6.028], [0.693, 4.898, 0.52], [0.975, 1.918, 5.626], [8.814, 8.163, 3.343], [9.36, 3.42, 8.107], [8.3, 1.831, 5.412], [8.939, 5.139, 3.071], [3.241, 6.593, 4.685], [10.301, 9.679, 5.014], [2.973, 0.754, 10.042], [1.747, 3.303, 8.794], [5.923, 3.794, 0.655], [7.307, 5.413, 8.816], [7.814, 9.664, 6.076], [1.951, 8.718, 3.438], [9.74, 3.873, 5.378], [4.86, 8.129, 2.793], [8.801, 3.973, 0.114], [9.713, 8.313, 7.142], [4.637, 9.973, 8.284], [3.945, 2.444, 6.676], [6.961, 3.747, 4.362], [5.166, 7.883, 6.524], [8.459, 6.615, 0.565], [0.433, 2.053, 0.457], [6.862, 2.871, 8.704], [2.7, 7.868, 7.149], [5.839, 6.752, 0.609], [7.058, 8.955, 1.505], [0.386, 6.919, 1.99], [3.161, 3.186, 1.291], [0.697, 6.134, 7.405], [9.428, 10.304, 1.873], [3.36, 5.62, 7.839], [7.399, 0.11, 3.602], [9.72, 0.712, 7.354], [1.92, 7.076, 9.627], [4.639, 9.112, 0.423], [4.175, 3.237, 9.136], [8.416, 6.464, 6.063], [6.69, 6.368, 4.088], [3.376, 10.249, 5.816], [1.325, 1.286, 2.725], [9.296, 2.482, 2.741], [5.75, 0.926, 5.446], [4.971, 5.097, 5.72], [2.014, 3.959, 3.632], [7.112, 7.928, 8.902], [3.075, 6.368, 1.821], [5.532, 1.222, 10.228], [3.535, 1.709, 4.068], [4.692, 4.624, 3.347]], "Sc": [[7.123, 7.847, 6.999], [1.704, 0.281, 4.546], [4.491, 4.882, 1.362]], "Si": [[9.988, 6.868, 6.386], [2.094, 6.678, 8.109], [7.282, 0.641, 5.106], [5.631, 2.769, 9.766], [8.171, 9.474, 2.542], [10.194, 1.477, 1.891], [4.205, 1.374, 5.545], [8.033, 3.95, 8.983], [4.415, 0.096, 9.803], [5.964, 4.977, 4.392], [9.495, 9.767, 6.42], [7.217, 6.681, 9.898], [5.588, 8.254, 1.381]]}}, "structure_relaxed_by_dft": {"cubic_cell_side_angstrom": 10.31, "positions_angstrom": {"Al": [[0.355, 7.986, 3.447], [1.579, 6.399, 0.872], [3.283, 7.543, 3.175], [3.322, 4.814, 4.563], [9.631, 2.316, 6.539], [4.043, 6.54, 6.326], [1.116, 3.558, 5.113], [3.13, 3.713, 7.61], [0.166, 3.527, 9.742], [8.446, 6.507, 4.144], [2.632, 2.525, 2.789], [2.643, 2.411, 10.057], [9.463, 5.459, 1.401], [3.966, 9.122, 7.032], [8.64, 3.495, 3.987]], "O": [[0.087, 6.866, 4.822], [2.378, 4.317, 6.032], [0.673, 4.917, 0.521], [0.964, 1.898, 5.619], [8.81, 8.182, 3.338], [9.331, 3.412, 8.109], [8.332, 1.836, 5.345], [8.911, 5.135, 3.085], [3.226, 6.593, 4.691], [0.029, 9.664, 5.013], [2.955, 0.723, 10.043], [1.725, 3.306, 8.795], [5.91, 3.81, 0.627], [7.288, 5.379, 8.838], [7.831, 9.68, 6.034], [1.966, 8.721, 3.439], [9.742, 3.874, 5.383], [4.872, 8.112, 2.795], [8.801, 3.942, 0.124], [9.686, 8.338, 7.135], [4.654, 9.994, 8.291], [3.964, 2.439, 6.669], [6.949, 3.745, 4.363], [5.176, 7.886, 6.525], [8.468, 6.598, 0.561], [0.504, 2.073, 0.466], [6.848, 2.832, 8.71], [2.713, 7.875, 7.151], [5.85, 6.746, 0.615], [7.067, 8.953, 1.481], [0.379, 6.927, 2.021], [3.175, 3.182, 1.281], [0.697, 6.17, 7.401], [9.45, 0.001, 1.868], [3.352, 5.63, 7.837], [7.397, 0.135, 3.554], [9.703, 0.723, 7.345], [1.918, 7.084, 9.627], [4.632, 9.09, 0.419], [4.145, 3.192, 9.135], [8.399, 6.467, 6.096], [6.695, 6.381, 4.135], [3.392, 10.256, 5.811], [1.353, 1.278, 2.727], [9.341, 2.496, 2.735], [5.769, 0.94, 5.435], [4.956, 5.09, 5.721], [2.019, 3.948, 3.63], [7.119, 7.901, 8.884], [3.063, 6.365, 1.811], [5.51, 1.222, 10.268], [3.548, 1.717, 4.074], [4.696, 4.648, 3.351]], "Sc": [[7.131, 7.878, 6.996], [1.727, 0.286, 4.541], [4.492, 4.878, 1.361]], "Si": [[9.969, 6.892, 6.393], [2.094, 6.696, 8.115], [7.291, 0.652, 5.068], [5.608, 2.751, 9.762], [8.179, 9.487, 2.516], [10.23, 1.482, 1.887], [4.219, 1.377, 5.54], [8.01, 3.913, 9.011], [4.414, 0.093, 9.82], [5.968, 4.98, 4.407], [9.506, 9.786, 6.404], [7.224, 6.654, 9.904], [5.598, 8.25, 1.381]]}}, "run_times": ["a learned potential's quench at 7 K/ps in LAMMPS, 4 melts to a run, 4 runs (403 atoms): 3,317 to 4,149 s each on 4 vCPUs (AMD EPYC, Intel Xeon).", "a learned potential's quench of 6 small cells in LAMMPS (81 atoms): 198 s on 4 vCPUs (Intel Xeon).", "r²SCAN relaxation, 6 runs (81 to 84 atoms): 27 to 55 s each on 16 vCPUs (AMD EPYC, Intel Xeon).", "r²SCAN single point, 6 runs (81 to 84 atoms): 6 to 19 s each on 16 vCPUs (AMD EPYC, Intel Xeon).", "HSE06 single point, 6 runs (81 to 84 atoms): 14 to 33 s each on 16 vCPUs (AMD EPYC, Intel Xeon)."]}